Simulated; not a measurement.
{"series": "On β-ZrF₄(-111), one Zr atom takes 2 of a neutral base", "what_changes": "the ligand", "about": "These values are gathered from the members' own records, and the series may have further members that aren't given here. A pair of members is compared in the methods that have both. The methods disagree on it if two put it in opposite orders, each by more than any stated margin, and it's otherwise too close to tell if one is within that margin. Signs are counted likewise. A percentage is null where the mean size is within the margin. Agreement between methods doesn't show that they're right.", "quantities": [{"quantity": "the energy to take up the last ligand, in eV", "methods_and_checks": ["A model of a step in thermal atomic layer etching. Materials and reagents are varied systematically, so this pair needn't be a known or workable etch. Each value is the energy of its equation's right side less the left, so a large positive one is a very unfavourable step. What isn't in square brackets is a gas. Each gas is the one written molecule, though some would condense or form dimers, as those of Al and Ga do strongly. Plane-wave PAW DFT, with no zero-point terms. Learned potentials proposed the structures, r²SCAN+rVV10 converged them, and any other method is a single point on those. RPBE has no dispersion term, so can put a state that dispersion binds, as it does a large adsorbed molecule, far too high. This sort of step hasn't been checked against measurements on surfaces. With two or more ligands on the atom, one search alone can miss a far lower form. "], "members": [{"member": "CO", "note": "[Zr with 1 CO] + CO → [Zr with 2 CO].", "r²SCAN+rVV10": -0.23, "HSE06-D3(BJ)": -0.15, "rev-vdW-DF2": -0.13, "RPBE": 0.28, "ωB97M-V": -0.17}, {"member": "NH₃", "note": "[Zr with 1 NH₃] + NH₃ → [Zr with 2 NH₃].", "r²SCAN+rVV10": -1.01, "HSE06-D3(BJ)": -0.91, "rev-vdW-DF2": -0.85, "RPBE": -0.26, "ωB97M-V": -0.97}, {"member": "PMe₃", "note": "[Zr with 1 PMe₃] + PMe₃ → [Zr with 2 PMe₃]. PMe₃ is trimethylphosphine. By a learned potential, the surface with 2 PMe₃ on its Zr atom is metastable by about 0.6 eV.", "r²SCAN+rVV10": -0.68, "HSE06-D3(BJ)": -0.67, "rev-vdW-DF2": -0.46, "RPBE": 0.77, "ωB97M-V": -0.67}, {"member": "py", "note": "[Zr with 1 py] + pyridine → [Zr with 2 py]. With 2 py, 1 of the surface's own F has gone to a new site, and that state's energy includes this, on which the methods can differ much. py is pyridine. By a learned potential, the surface with 2 py on its Zr atom is metastable by about 0.3 eV.", "r²SCAN+rVV10": -1.11, "HSE06-D3(BJ)": -1.03, "rev-vdW-DF2": -0.9, "RPBE": 0.27, "ωB97M-V": -1.16}], "agreement": {"margin": 0.03, "all methods but RPBE": {"on_each_member's_sign": {"agree": 4, "disagree": 0}, "on_each_pair's_order": {"agree": 6, "disagree": 0}}, "all methods": {"on_each_member's_sign": {"agree": 1, "disagree": 3}, "on_each_pair's_order": {"agree": 3, "disagree": 2, "too_close_to_tell": 1}}, "HSE06-D3(BJ) against r²SCAN+rVV10": {"on_each_member's_sign": {"agree": 4, "disagree": 0}, "on_each_pair's_order": {"agree": 6, "disagree": 0}, "mean_difference": 0.0675, "mean_absolute_difference_as_percent_of_the_mean_size": 8.9, "mean_absolute_difference_in_changes_between_members_as_percent_of_their_mean_size": 9.1}, "rev-vdW-DF2 against r²SCAN+rVV10": {"on_each_member's_sign": {"agree": 4, "disagree": 0}, "on_each_pair's_order": {"agree": 6, "disagree": 0}, "mean_difference": 0.173, "mean_absolute_difference_as_percent_of_the_mean_size": 22.8, "mean_absolute_difference_in_changes_between_members_as_percent_of_their_mean_size": 13.8}, "ωB97M-V against r²SCAN+rVV10": {"on_each_member's_sign": {"agree": 4, "disagree": 0}, "on_each_pair's_order": {"agree": 6, "disagree": 0}, "mean_difference": 0.015, "mean_absolute_difference_as_percent_of_the_mean_size": 5.3, "mean_absolute_difference_in_changes_between_members_as_percent_of_their_mean_size": 12.1}, "RPBE against r²SCAN+rVV10": {"on_each_member's_sign": {"agree": 1, "disagree": 3}, "on_each_pair's_order": {"agree": 3, "disagree": 2, "too_close_to_tell": 1}, "mean_difference": 1.02, "mean_absolute_difference_as_percent_of_the_mean_size": 135.0, "mean_absolute_difference_in_changes_between_members_as_percent_of_their_mean_size": 116.2}}}, {"quantity": "the energy for the atom to leave with its ligands, in eV", "methods_and_checks": ["A model of a step in thermal atomic layer etching. Materials and reagents are varied systematically, so this pair needn't be a known or workable etch. Each value is the energy of its equation's right side less the left, so a large positive one is a very unfavourable step. What isn't in square brackets is a gas. Each gas is the one written molecule, though some would condense or form dimers, as those of Al and Ga do strongly. Plane-wave PAW DFT, with no zero-point terms. Learned potentials proposed the structures, r²SCAN+rVV10 converged them, and any other method is a single point on those. RPBE has no dispersion term, so can put a state that dispersion binds, as it does a large adsorbed molecule, far too high. This sort of step hasn't been checked against measurements on surfaces. With two or more ligands on the atom, one search alone can miss a far lower form. "], "members": [{"member": "CO", "note": "[Zr with 2 CO] → [vacancy] + ZrF₄(CO)₂.", "r²SCAN+rVV10": 2.62, "HSE06-D3(BJ)": 2.24, "rev-vdW-DF2": 1.84, "RPBE": -0.08, "ωB97M-V": 2.58}, {"member": "NH₃", "note": "[Zr with 2 NH₃] → [vacancy] + ZrF₄(NH₃)₂.", "r²SCAN+rVV10": 3.1, "HSE06-D3(BJ)": 2.71, "rev-vdW-DF2": 2.29, "RPBE": 0.24, "ωB97M-V": 3.03}, {"member": "PMe₃", "note": "[Zr with 2 PMe₃] → [vacancy] + ZrF₄(PMe₃)₂. By a learned potential, the surface with 2 PMe₃ on its Zr atom is metastable by about 0.6 eV.", "r²SCAN+rVV10": 3.01, "HSE06-D3(BJ)": 2.71, "rev-vdW-DF2": 2.11, "RPBE": -0.67, "ωB97M-V": 2.99}, {"member": "py", "note": "[Zr with 2 py] → [vacancy] + ZrF₄(py)₂. With 2 py, 1 of the surface's own F has gone to a new site, and that state's energy includes this, on which the methods can differ much. By a learned potential, the surface with 2 py on its Zr atom is metastable by about 0.3 eV.", "r²SCAN+rVV10": 3.0, "HSE06-D3(BJ)": 2.65, "rev-vdW-DF2": 2.13, "RPBE": -0.48, "ωB97M-V": 3.0}], "agreement": {"margin": 0.03, "all methods but RPBE": {"on_each_member's_sign": {"agree": 4, "disagree": 0}, "on_each_pair's_order": {"agree": 3, "disagree": 0, "too_close_to_tell": 3}}, "all methods": {"on_each_member's_sign": {"agree": 1, "disagree": 3}, "on_each_pair's_order": {"agree": 1, "disagree": 3, "too_close_to_tell": 2}}, "HSE06-D3(BJ) against r²SCAN+rVV10": {"on_each_member's_sign": {"agree": 4, "disagree": 0}, "on_each_pair's_order": {"agree": 4, "disagree": 0, "too_close_to_tell": 2}, "mean_difference": -0.355, "mean_absolute_difference_as_percent_of_the_mean_size": 12.1, "mean_absolute_difference_in_changes_between_members_as_percent_of_their_mean_size": 20.7}, "rev-vdW-DF2 against r²SCAN+rVV10": {"on_each_member's_sign": {"agree": 4, "disagree": 0}, "on_each_pair's_order": {"agree": 5, "disagree": 0, "too_close_to_tell": 1}, "mean_difference": -0.84, "mean_absolute_difference_as_percent_of_the_mean_size": 28.6, "mean_absolute_difference_in_changes_between_members_as_percent_of_their_mean_size": 29.0}, "ωB97M-V against r²SCAN+rVV10": {"on_each_member's_sign": {"agree": 4, "disagree": 0}, "on_each_pair's_order": {"agree": 4, "disagree": 0, "too_close_to_tell": 2}, "mean_difference": -0.0325, "mean_absolute_difference_as_percent_of_the_mean_size": 1.1, "mean_absolute_difference_in_changes_between_members_as_percent_of_their_mean_size": 15.9}, "RPBE against r²SCAN+rVV10": {"on_each_member's_sign": {"agree": 1, "disagree": 3}, "on_each_pair's_order": {"agree": 3, "disagree": 2, "too_close_to_tell": 1}, "mean_difference": -3.18, "mean_absolute_difference_as_percent_of_the_mean_size": 108.4, "mean_absolute_difference_in_changes_between_members_as_percent_of_their_mean_size": 245.5}}}, {"quantity": "the energy of the whole removal from this site, in eV", "methods_and_checks": ["A model of a step in thermal atomic layer etching. Materials and reagents are varied systematically, so this pair needn't be a known or workable etch. Each value is the energy of its equation's right side less the left, so a large positive one is a very unfavourable step. What isn't in square brackets is a gas. Each gas is the one written molecule, though some would condense or form dimers, as those of Al and Ga do strongly. Plane-wave PAW DFT, with no zero-point terms. Learned potentials proposed the structures, r²SCAN+rVV10 converged them, and any other method is a single point on those. RPBE has no dispersion term, so can put a state that dispersion binds, as it does a large adsorbed molecule, far too high. This sort of step hasn't been checked against measurements on surfaces. With two or more ligands on the atom, one search alone can miss a far lower form. "], "members": [{"member": "CO", "note": "[surface] + 2 CO → [vacancy] + ZrF₄(CO)₂.", "r²SCAN+rVV10": 2.12, "HSE06-D3(BJ)": 1.89, "rev-vdW-DF2": 1.54, "RPBE": 0.39, "ωB97M-V": 2.2}, {"member": "NH₃", "note": "[surface] + 2 NH₃ → [vacancy] + ZrF₄(NH₃)₂.", "r²SCAN+rVV10": 0.83, "HSE06-D3(BJ)": 0.63, "rev-vdW-DF2": 0.35, "RPBE": -0.62, "ωB97M-V": 0.84}, {"member": "PMe₃", "note": "[surface] + 2 PMe₃ → [vacancy] + ZrF₄(PMe₃)₂.", "r²SCAN+rVV10": 1.08, "HSE06-D3(BJ)": 0.79, "rev-vdW-DF2": 0.61, "RPBE": -0.13, "ωB97M-V": 1.17}, {"member": "py", "note": "[surface] + 2 pyridine → [vacancy] + ZrF₄(py)₂.", "r²SCAN+rVV10": 0.59, "HSE06-D3(BJ)": 0.4, "rev-vdW-DF2": 0.12, "RPBE": -0.56, "ωB97M-V": 0.58}], "agreement": {"margin": 0.03, "all methods but RPBE": {"on_each_member's_sign": {"agree": 4, "disagree": 0}, "on_each_pair's_order": {"agree": 6, "disagree": 0}}, "all methods": {"on_each_member's_sign": {"agree": 1, "disagree": 3}, "on_each_pair's_order": {"agree": 5, "disagree": 1}}, "HSE06-D3(BJ) against r²SCAN+rVV10": {"on_each_member's_sign": {"agree": 4, "disagree": 0}, "on_each_pair's_order": {"agree": 6, "disagree": 0}, "mean_difference": -0.228, "mean_absolute_difference_as_percent_of_the_mean_size": 19.7, "mean_absolute_difference_in_changes_between_members_as_percent_of_their_mean_size": 6.8}, "rev-vdW-DF2 against r²SCAN+rVV10": {"on_each_member's_sign": {"agree": 4, "disagree": 0}, "on_each_pair's_order": {"agree": 6, "disagree": 0}, "mean_difference": -0.5, "mean_absolute_difference_as_percent_of_the_mean_size": 43.3, "mean_absolute_difference_in_changes_between_members_as_percent_of_their_mean_size": 7.0}, "ωB97M-V against r²SCAN+rVV10": {"on_each_member's_sign": {"agree": 4, "disagree": 0}, "on_each_pair's_order": {"agree": 6, "disagree": 0}, "mean_difference": 0.0425, "mean_absolute_difference_as_percent_of_the_mean_size": 4.1, "mean_absolute_difference_in_changes_between_members_as_percent_of_their_mean_size": 7.6}, "RPBE against r²SCAN+rVV10": {"on_each_member's_sign": {"agree": 1, "disagree": 3}, "on_each_pair's_order": {"agree": 5, "disagree": 1}, "mean_difference": -1.39, "mean_absolute_difference_as_percent_of_the_mean_size": 119.9, "mean_absolute_difference_in_changes_between_members_as_percent_of_their_mean_size": 40.9}}}, {"quantity": "the energy of the whole removal from the bulk crystal, in eV", "methods_and_checks": ["A model of a step in thermal atomic layer etching. Materials and reagents are varied systematically, so this pair needn't be a known or workable etch. Each value is the energy of its equation's right side less the left, so a large positive one is a very unfavourable step. What isn't in square brackets is a gas. Each gas is the one written molecule, though some would condense or form dimers, as those of Al and Ga do strongly. Plane-wave PAW DFT, with no zero-point terms. Learned potentials proposed the structures, r²SCAN+rVV10 converged them, and any other method is a single point on those. RPBE has no dispersion term, so can put a state that dispersion binds, as it does a large adsorbed molecule, far too high. This sort of step hasn't been checked against measurements on surfaces. With two or more ligands on the atom, one search alone can miss a far lower form. "], "members": [{"member": "CO", "note": "[Zr's share of the crystal] + 2 CO → ZrF₄(CO)₂.", "r²SCAN+rVV10": 1.97, "HSE06-D3(BJ)": 1.76, "rev-vdW-DF2": 1.41, "RPBE": 0.24, "ωB97M-V": 2.08}, {"member": "NH₃", "note": "[Zr's share of the crystal] + 2 NH₃ → ZrF₄(NH₃)₂.", "r²SCAN+rVV10": 0.67, "HSE06-D3(BJ)": 0.5, "rev-vdW-DF2": 0.21, "RPBE": -0.77, "ωB97M-V": 0.72}, {"member": "PMe₃", "note": "[Zr's share of the crystal] + 2 PMe₃ → ZrF₄(PMe₃)₂.", "r²SCAN+rVV10": 0.93, "HSE06-D3(BJ)": 0.66, "rev-vdW-DF2": 0.48, "RPBE": -0.28, "ωB97M-V": 1.05}, {"member": "py", "note": "[Zr's share of the crystal] + 2 pyridine → ZrF₄(py)₂.", "r²SCAN+rVV10": 0.44, "HSE06-D3(BJ)": 0.27, "rev-vdW-DF2": -0.02, "RPBE": -0.7, "ωB97M-V": 0.46}], "agreement": {"margin": 0.03, "all methods but RPBE": {"on_each_member's_sign": {"agree": 3, "disagree": 0, "too_close_to_tell": 1}, "on_each_pair's_order": {"agree": 6, "disagree": 0}}, "all methods": {"on_each_member's_sign": {"agree": 1, "disagree": 3}, "on_each_pair's_order": {"agree": 5, "disagree": 1}}, "HSE06-D3(BJ) against r²SCAN+rVV10": {"on_each_member's_sign": {"agree": 4, "disagree": 0}, "on_each_pair's_order": {"agree": 6, "disagree": 0}, "mean_difference": -0.205, "mean_absolute_difference_as_percent_of_the_mean_size": 20.4, "mean_absolute_difference_in_changes_between_members_as_percent_of_their_mean_size": 7.0}, "rev-vdW-DF2 against r²SCAN+rVV10": {"on_each_member's_sign": {"agree": 3, "disagree": 0, "too_close_to_tell": 1}, "on_each_pair's_order": {"agree": 6, "disagree": 0}, "mean_difference": -0.483, "mean_absolute_difference_as_percent_of_the_mean_size": 48.1, "mean_absolute_difference_in_changes_between_members_as_percent_of_their_mean_size": 6.8}, "ωB97M-V against r²SCAN+rVV10": {"on_each_member's_sign": {"agree": 4, "disagree": 0}, "on_each_pair's_order": {"agree": 6, "disagree": 0}, "mean_difference": 0.075, "mean_absolute_difference_as_percent_of_the_mean_size": 7.5, "mean_absolute_difference_in_changes_between_members_as_percent_of_their_mean_size": 7.4}, "RPBE against r²SCAN+rVV10": {"on_each_member's_sign": {"agree": 1, "disagree": 3}, "on_each_pair's_order": {"agree": 5, "disagree": 1}, "mean_difference": -1.38, "mean_absolute_difference_as_percent_of_the_mean_size": 137.7, "mean_absolute_difference_in_changes_between_members_as_percent_of_their_mean_size": 41.2}}}]}